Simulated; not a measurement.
{"property": "local vibrational modes of a defect", "host": "bixbyite In₂O₃", "formula": "In2O3", "defect": "Be on a site of In", "symbol": "Be_In", "charge": "-1", "space_group_of_the_host": "Ia-3", "series": ["Local modes of an atom on a site of In in bixbyite In₂O₃", "Local modes of Be_In in bixbyite In₂O₃, by charge", "Local modes of Be_In(-1) across hosts"], "method": "Every value is calculated by DFT, and not measured, in the plane-wave PAW program VASP 6.6.1, and is in the meta-GGA r²SCAN unless it's under another method's name. The cell has 80 sites, on the lattice of r²SCAN in our DFT code, with one mean-value k-point, a cutoff of 500 eV and the PAW files Be, In_d and O_GW_new. Its charge has a uniform background, and its forces no correction for that. Each run began with a rough one in PBEsol, from neutral atoms, whose mismatch in charge can set off a BRMIX warning there. The form and spin that it starts from were the lowest at this charge in HSE06, in a search of many sites, shapes and spins in our DFT code, on an earlier build, in which this charge is stable for some Fermi levels. That leaves out states whose carrier spreads into the host's bands. Such a search misses a lower form in about 4% of cases. r²SCAN relaxed that start, and moved the light atom (Be#1) by ±0.02 Å along three axes. The other force constants began as the perfect supercell's in r²SCAN, with guessed springs for new bonds. Those that a local mode needs were then calculated, by further moves along it, until at least 95% of it lay along calculated moves. That analysis is by our own code. To compare methods, the screened hybrid HSE06 and the GGAs PBEsol and RPBE were each set to relax the defect in that cell, and to move it there along the highest of those modes, up to three (only the highest of a degenerate set), allowing for a small change in their shape. All keep that one lattice. Each method's own would change its values. There is no dispersion term, spin–orbit coupling, temperature or zero-point expansion of the lattice.", "lab_check": "For modes of heavier atoms, r²SCAN passed a check against 45 measured lines in semiconductors, with none in an oxide. It found no mode for one. Its harmonic values of the rest were 2.0% off on average and 9% at worst, and its changes between defects in one host were 8% off, with the right sign in 269 of the 270 that were over 3%. HSE06 was about 2% off, and PBEsol and RPBE 3 to 4% too low. Over both H and heavier atoms, 45 isotope shifts were 4.6% off. Most of the measured lines were read in abstracts, reviews and tables, and no mode in a gap of the host's bands was among them.", "known_error": "In 95 defects in oxides, nitrides and other crystals with wide gaps, a cell of about twice this size changed local modes by 0.5% on average and 2.6% at most, but for one that relaxed otherwise. A 2×2×2 k-mesh changed those of about 120 defects by 0.2% on average and 3% at most. Harder PAW files at 950 eV changed 115 defects' modes by 0.5% on average and 7% at most. Moving every atom changed three defects' by at most 0.2%. A mode near a band's edge can count as local in one cell and not in another, and one can be missed if it's weakly localised, above all in a gap, or if it lies mostly on a displaced neighbour. Under 1,000 cm⁻¹ HSE06's values, which come from its forces, are now and then rough. ", "definitions": "A local mode here lies outside the perfect crystal's phonon bands (over 1% above their top, or in a gap and 2.5% clear of them), and has at least 30% of its kinetic energy on the light atoms and their neighbours. The defect's other atoms may have modes of their own, which are given apart, and only where they were calculated and lie over 2% above the bands. The point group is that of the atoms within about 3 Å of the defect, to 0.05 Å. Modes that it makes degenerate are given as one, at their mean, since the cell's shape and its k-points can split them, and can lower the point group too. Wavenumbers are harmonic unless they're called anharmonic, and are for each element's commonest isotope. Whether a mode shows in infrared absorption or Raman scattering isn't calculated. A light atom's force constants and own wavenumbers are with every other atom held, along its three principal axes, and aren't lines of a spectrum. Its quartiles are those of the wavenumbers among which its kinetic energy along that axis is shared once all atoms move. Inside the host's bands these are rough, since they rest mostly on the perfect crystal's force constants, and are no sharp lines. A small v is a vacancy.", "notes": ["The perfect host's force constants were calculated with the PAW file In_d_GW in place of In_d.", "HSE06 has no value for a mode that may mix strongly with others in that method, or that it found unstable."], "structure_in_r²SCAN": {"shape": "One Be lies 0.83 Å from a 6-fold site of In, with 3 O at 1.60 to 1.66 Å.", "point_group": "C1", "atoms_Å": {"Be#1": "0.000 0.000 0.000", "O#2": "-0.708 0.841 -1.163", "O#3": "1.276 0.800 0.592", "O#4": "-0.931 -1.085 0.841", "O#5": "1.783 -2.010 1.208", "O#6": "-0.706 -1.462 3.693"}, "largest_force_left_eV/Å": 0.009}, "electrons_in_r²SCAN": {"net_spin_μB": 0, "least_gap_within_one_spin_at_the_k_point_eV": 2.27, "energies_of_other_net_spins_above_it_unrelaxed_eV": {"2 μB": 2.41}}, "top_of_the_host's_phonon_bands_in_r²SCAN": "628 cm⁻¹, from the force constants of a perfect cell of 160 sites. Those lack the long-range field of the longest longitudinal optical waves, which may lie higher, or in a gap. Without that field a gap among the optical bands can also close, and a mode in it then isn't listed.", "local_modes": [{"r²SCAN_wavenumber_cm⁻¹": 776, "degeneracy": 1, "lies": "24% above the host's phonon bands", "motion": "It mainly stretches O#2–Be#1.", "shares_of_its_kinetic_energy": {"Be#1": 0.68, "O#2": 0.2, "O#3": 0.04}, "moves_for_a_longest_of_1": {"Be#1": "0.60 -0.26 0.76", "O#2": "-0.21 0.19 -0.29", "O#3": "-0.13 -0.04 -0.11", "O#4": "-0.05 0.01 -0.07"}, "changes_of_bonds_with_those_moves": {"Be#1–O#2": 1.36, "Be#1–O#3": -0.78, "Be#1–O#4": -0.23}, "direction_of_Be#1's_move": "16° from a ⟨110⟩ direction", "isotopes_in_r²SCAN": [{"change": "¹⁸O in place of ¹⁶O at O#2", "wavenumber_cm⁻¹": 769, "shift_cm⁻¹": -7.8}], "by_method_cm⁻¹": {"r²SCAN": 776, "HSE06": 789, "PBEsol": 763, "RPBE": 780}, "methods'_range_as_%_of_their_mean": 3.4}, {"r²SCAN_wavenumber_cm⁻¹": 726, "degeneracy": 1, "lies": "16% above the host's phonon bands", "shares_of_its_kinetic_energy": {"Be#1": 0.56, "O#3": 0.16, "O#5": 0.07, "O#2": 0.06}, "moves_for_a_longest_of_1": {"Be#1": "-0.63 -0.75 0.20", "O#2": "-0.05 0.18 -0.17", "O#3": "0.32 0.22 0.13", "O#4": "0.08 0.10 -0.05", "O#5": "0.22 0.11 -0.08", "O#6": "0.02 0.03 0.07"}, "changes_of_bonds_with_those_moves": {"Be#1–O#2": 0.5, "Be#1–O#3": 1.2, "Be#1–O#4": -1.08}, "direction_of_Be#1's_move": "12° from a ⟨110⟩ direction", "isotopes_in_r²SCAN": [{"change": "¹⁸O in place of ¹⁶O at O#3", "wavenumber_cm⁻¹": 719, "shift_cm⁻¹": -6.2}], "by_method_cm⁻¹": {"r²SCAN": 726, "HSE06": 737, "PBEsol": 720, "RPBE": 743}, "methods'_range_as_%_of_their_mean": 3.1}, {"r²SCAN_wavenumber_cm⁻¹": 276, "degeneracy": 1, "lies": "in the gap between the host's phonon bands, from 259 to 290 cm⁻¹", "motion": "It's mostly a motion of other atoms, with under a tenth of its kinetic energy on Be#1.", "shares_of_its_kinetic_energy": {"O#4": 0.36, "O#3": 0.12, "O#2": 0.1, "O#6": 0.06, "Be#1": 0.06, "O#5": 0.04}, "moves_for_a_longest_of_1": {"Be#1": "0.45 -0.15 0.27", "O#2": "0.05 -0.18 0.50", "O#3": "0.58 0.00 -0.02", "O#4": "0.73 -0.19 0.65", "O#5": "-0.16 0.11 -0.28", "O#6": "-0.15 0.01 0.39"}, "isotopes_in_r²SCAN": [{"change": "¹⁸O in place of ¹⁶O at O#4", "wavenumber_cm⁻¹": 269, "shift_cm⁻¹": -6.2}], "by_method_cm⁻¹": {"r²SCAN": 276, "PBEsol": 266, "RPBE": 276}, "methods'_range_as_%_of_their_mean": 3.7}], "modes_above_the_bands_on_the_defect's_other_atoms": [{"r²SCAN_wavenumber_cm⁻¹": 679, "atom_with_the_largest_share": "O (60%), 2.9 Å from the nearest light atom, with In at 2.05 Å, In at 2.09 Å and In at 2.11 Å"}], "light_atoms_in_r²SCAN": [{"atom": "Be#1", "neighbours_Å": {"O#2": 1.6, "O#3": 1.619, "O#4": 1.659}, "principal_axes": [{"axis": "0.64 -0.19 0.74", "force_constant_eV/Å²": 15.6, "own_wavenumber_cm⁻¹": 686, "quartiles_cm⁻¹": [540, 780, 780]}, {"axis": "-0.58 -0.76 0.30", "force_constant_eV/Å²": 13.3, "own_wavenumber_cm⁻¹": 633, "quartiles_cm⁻¹": [540, 730, 730]}, {"axis": "-0.51 0.62 0.60", "force_constant_eV/Å²": 7.33, "own_wavenumber_cm⁻¹": 470, "quartiles_cm⁻¹": [340, 470, 560]}]}], "bonds_by_method_Å": {"mean from Be#1 to O#2, O#3 and O#4": {"r²SCAN": 1.626, "HSE06": 1.624, "PBEsol": 1.633, "RPBE": 1.627}}, "host_crystal": {"primitive_cell_Å": ["5.0785 5.0785 5.0785", "5.0785 -5.0785 -5.0785", "-5.0785 5.0785 -5.0785"], "supercell_matrices": {"80 sites": [[1, 0, 1], [0, 1, 1], [-1, -1, 0]]}}, "run_times": ["r²SCAN relaxation, force constants and local modes, in VASP, in the small cell (80 atoms): 3,105 s on 16 vCPUs (AMD EPYC).", "HSE06 relaxation and displacements, in VASP, in the small cell (80 atoms): 3,805 s on 32 vCPUs (AMD EPYC).", "PBEsol relaxation and displacements, in VASP, in the small cell (80 atoms): 852 s on 16 vCPUs (AMD EPYC).", "RPBE relaxation and displacements, in VASP, in the small cell (80 atoms): 816 s on 16 vCPUs (AMD EPYC).", "r²SCAN single point at another spin, in VASP, in the small cell (80 atoms): 351 s on 16 vCPUs (AMD EPYC)."]}